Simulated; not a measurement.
{"material": "I-43d Sc₄C₃(110) on Fm-3m Li₂Se(110)", "family": "junctions of semiconductors and insulators", "design": {"substrate": "Li2Se", "film": "Sc4C3", "fit": 1}, "method": "One abrupt interface between two stoichiometric slabs in vacuum, at 0 K, with the film strained to the substrate. Indices are on the axes of each space group's standard setting. Each crystal was relaxed beforehand in r²SCAN+rVV10 in VASP. The learned potential PET-MAD ranked its faces and endings, and with D3 chose the arrangement, and but for magnetic metals and some other magnets set the film's thinning and inner displacements and each slab's far face, which DFT holds as they are. r²SCAN+rVV10 in our DFT code (PAW, 480 eV, dipole correction) relaxed up to 6 Å on each side of the interface, and the same atoms of each slab alone, for up to three pairs of endings. The values are those of the pair with the highest work of separation less the cost of its two cuts, which is the potential's less what the bare slabs gain in DFT. That pair's bare film is then compared, by its shape, with a table, made once beforehand, of the substrates that this library's calculations relaxed for the same cut of its face. Here the most like of them lies clearly above the lowest in a cell that tiles this one, of those with no more paired anions. So the film is also started from that lowest slab, strained to fit, and relaxed and run in the same way as the search's. It ends 0.26 J/m² lower, so the work of separation, the film's bare levels and the dipole are that film's. The field that carries the film's band edges to the interface in the joined cell is still fitted with the search's own film. Band edges are those of the unstrained bulk crystals in HSE06, plus any spin–orbit shift, lined up by the atoms' potentials in each slab's middle, and followed to the interface along any field there. The spin–orbit shifts of Li₂Se are from r²SCAN in VASP.", "check_against_measurements": {"summary": "The valence offsets were compared with published measurements on 103 pairs, whatever face was measured, and the conduction offsets on 40, many of them derived from measured gaps. They were 0.91 and 0.93 eV off (root mean square). Half of the valence offsets were within 0.38 eV, but 19 missed by over 1 eV, and the worst by 3.9 eV. Sorted afterwards, those with a face that is said to be made neutral by a partly filled plane, or with a warning of a field, did no better than predicting no change, and those with a gap of over 6 eV were about 1.2 eV off. The work and the dipole are unchecked. About a fifth of the library was added after this comparison: most of its magnets, ordered alloys and semimetals, every crystal of over 24 atoms, and those with Pr, Nd or a noble gas.", "properties": {"valence offset": {"bar": "missed, with a mean error in a change of 0.92 eV, against a bar of 0.35 and 1.76 for predicting no change", "least_change_taken_as_resolved": "0.95 eV"}, "conduction offset": {"bar": "missed, with a mean error in a change of 0.70 eV, against a bar of 0.35 and 1.42 for predicting no change", "least_change_taken_as_resolved": "0.95 eV"}}}, "known_limit": "Our DFT code often warns that a k-mesh, which is shifted off Γ, lacks the crystal's symmetry. For 107 bulk crystals with that warning, the HSE06 gaps were within 0.1 eV of VASP's. Its effect on the slabs is untested.", "warnings": ["Nothing tests how far the two crystals would react in time, or whether this interface could be grown. Other faces, endings or oxygen contents can give very different values."], "caution": "Some of these results are doubtful; see the notes after them.", "substrate": {"formula": "Li2Se", "space_group": "Fm-3m", "lattice_lengths_A": [5.954, 5.954, 5.954], "face": "(110)", "cells_in_the_ending": 1, "outer_planes_before_relaxing": "Li₂Se, Li₂Se at 2.1 Å", "on_the_relaxed_bare_face": "each element's outermost atom lies at a depth of 0.0 Å for Se and 0.1 Å for Li", "hse06_gap_eV": 3.68, "r2scan_rvv10_gap_without_spin_orbit_coupling_eV": 3.4, "spin_orbit_coupling_included": true, "bare_ionisation_energy_eV": 5.78, "bare_electron_affinity_eV": 2.1}, "film": {"formula": "Sc4C3", "space_group": "I-43d", "lattice_lengths_A": [7.194, 7.194, 7.194], "face": "(110)", "cells_in_the_ending": 1, "outer_planes_before_relaxing": "Sc, Sc at 0.5 Å, C at 1.1 Å, C at 1.8 Å (the cut goes through a plane of Sc₂, and leaves it partly filled, with Sc)", "on_the_relaxed_bare_face": "each element's outermost atom lies at a depth of 0.0 Å for Sc and 0.9 Å for C", "note": "The lattice lengths are the unstrained crystal's, and the bare levels the strained film's.", "hse06_gap_eV": 0.97, "r2scan_rvv10_gap_without_spin_orbit_coupling_eV": 0.53, "spin_orbit_coupling_included": false, "bare_ionisation_energy_eV": null, "bare_electron_affinity_eV": null}, "fit": "2 cells of Sc₄C₃(110) on 3 of Li₂Se(110), with [001] along [1-1-2], in 75.2 Å² and 207 atoms; the film is strained by +1.4% and +1.4% in the plane and −0.6% along its normal", "values": {"valence_offset_eV": 2.9, "conduction_offset_eV": 0.2, "work_of_separation_J_per_m2": 1.49, "shortest_distance_across_A": 2.08, "interface_dipole_eV": null, "alignment": "staggered (type II), with the lower conduction edge in Li₂Se and the higher valence edge in Sc₄C₃"}, "standard_errors": {}, "definitions": {"valence_offset_eV": "The film's valence edge less the substrate's.", "conduction_offset_eV": "The film's conduction edge less the substrate's.", "work_of_separation_J_per_m2": "The energy to part the interface into two relaxed slabs, with the film still strained.", "shortest_distance_across_A": "The shortest distance between an atom of the substrate and one of the film.", "interface_dipole_eV": "How far joining raises the film's levels against the substrate's, from where a common vacuum level puts them."}, "search": ["the learned potential PET-MAD, with D3's dispersion, relaxed 32 placings of 2 pairs of endings, and has a work of separation of 1.93 J/m² for this one, against its own bare slabs", "Li₂Se ends, before relaxing and in one cell of its face, in Li₂Se, Li₂Se at 2.1 Å", "Sc₄C₃ ends, before relaxing and in one cell of its face, in Sc, Sc at 0.5 Å, C at 1.1 Å, C at 1.8 Å (the cut goes through a plane of Sc₂, and leaves it partly filled, with Sc)"], "other_endings": ["with Sc₄C₃ ending in Sc, ScC at 0.6 Å, C at 1.3 Å, ScC at 2.0 Å (the cut goes through a plane of Sc₂, and leaves it partly filled, with Sc), the search's own cells rank 0.37 J/m² behind in the same DFT, and that pair was taken no further"], "bonding": "shortest distance across 2.08 Å (C–Li, the film's atom first); contacts within 1.17 times their covalent radii and 0.7 Å of both atoms' shortest: C–Li 6.6 per nm² at 2.08–2.30 Å, Sc–Li 13.3 per nm² at 2.57–3.44 Å, Sc–Se 10.6 per nm² at 2.71–3.04 Å", "structure": {"cell_A": [[4.21, 5.954, 0.0], [-8.42, 5.954, 0.0], [0.0, 0.0, 56.0]], "symbols": "Li Li Se Li Li Se Li Li Se Li Li Se Li Li Se Li Li Se Li Li Se Li Li Se Li Li Se Li Li Se Li Li Se Li Li Se Li Li Se Li Li Se Li Li Se Li Li Se Li Li Se Li Li Se Li Li Se Li Li Se Li Li Se Li Li Se Li Li Se Li Li Se Li Li Se Li Li Se Li Li Se Sc Sc C C C Sc Sc Sc Sc C C C Sc Sc Sc Sc C C C Sc Sc Sc Sc C C C Sc Sc Sc Sc C C C Sc Sc Sc Sc C C C Sc Sc Sc Sc C C C Sc Sc Sc Sc C C C Sc Sc Sc Sc C C C Sc Sc Sc Sc C C C Sc Sc Sc Sc C C C Sc Sc Sc Sc C C C Sc Sc Sc Sc C C C Sc Sc Sc Sc C C C Sc Sc Sc Sc C C C Sc Sc Sc Sc C C C Sc Sc Sc Sc C C C Sc Sc Sc Sc C C C Sc Sc", "substrate_atoms": 81, "positions_from_the_learned_potential_A": [[-2.1, 7.28, 7.68], [-6.31, 4.63, 7.67], [-4.21, 5.95, 7.57], [-4.21, 10.44, 9.66], [-4.21, 7.42, 9.65], [-2.1, 8.93, 9.62], [-2.1, 7.44, 11.75], [-6.31, 4.47, 11.75], [-4.21, 5.95, 11.77], [-4.21, 10.42, 13.85], [-4.21, 7.44, 13.85], [-2.1, 8.93, 13.85], [-2.1, 7.44, 15.95], [-2.1, 10.42, 15.95], [-4.21, 5.95, 15.95], [-4.21, 10.42, 18.06], [-4.21, 7.44, 18.06], [-2.1, 8.93, 18.06], [-2.14, 7.39, 20.09], [-2.16, 10.35, 20.14], [-4.26, 5.93, 20.15], [-3.86, 10.46, 22.57], [-4.47, 7.41, 22.26], [-2.16, 8.65, 22.32], [-2.2, 5.96, 23.16], [3.27, 4.68, 25.86], [-4.53, 5.56, 24.11], [-6.31, 7.28, 7.68], [2.11, 4.63, 7.67], [-8.42, 5.95, 7.57], [0.0, 4.49, 9.66], [-0.0, 1.46, 9.65], [-6.31, 8.93, 9.62], [-6.31, 7.44, 11.75], [2.11, 4.47, 11.75], [-8.42, 5.95, 11.77], [0.0, 4.47, 13.85], [-0.0, 1.49, 13.85], [2.1, 2.98, 13.85], [-6.32, 7.44, 15.95], [2.1, 4.47, 15.95], [0.0, 0.0, 15.95], [0.0, 4.47, 18.06], [-0.0, 1.49, 18.06], [2.1, 2.98, 18.06], [-6.31, 7.42, 20.06], [2.16, 4.47, 20.13], [-8.4, 5.97, 20.27], [-0.04, 4.51, 22.2], [0.15, 1.73, 22.15], [2.17, 3.28, 22.46], [-6.55, 5.39, 25.8], [2.24, 5.97, 22.85], [0.03, 0.45, 24.31], [2.11, 7.28, 7.68], [-2.1, 4.63, 7.67], [0.0, 5.95, 7.57], [-4.21, 4.49, 9.66], [-0.0, 7.42, 9.65], [-2.1, 2.98, 9.62], [2.11, 7.44, 11.75], [-2.1, 4.47, 11.75], [0.0, 5.95, 11.77], [-4.21, 4.47, 13.85], [0.0, 7.44, 13.85], [-2.1, 2.98, 13.85], [-2.1, 1.49, 15.95], [-2.1, 4.47, 15.95], [-0.0, 5.95, 15.95], [-4.21, 4.47, 18.06], [0.0, 7.44, 18.06], [-2.1, 2.98, 18.06], [-2.06, 1.55, 20.1], [-2.1, 4.46, 20.09], [0.04, 5.96, 20.14], [-4.33, 4.29, 22.05], [0.06, 7.57, 22.04], [-2.08, 3.05, 22.23], [-3.01, 4.69, 25.89], [-0.05, 5.52, 26.44], [0.09, 6.24, 24.14], [1.74, 7.67, 48.43], [-5.27, 3.78, 48.04], [1.86, 5.77, 47.65], [0.43, 8.49, 46.98], [-0.61, 3.7, 46.47], [0.05, 5.92, 46.28], [-3.06, 4.96, 46.07], [-1.95, 2.0, 45.7], [-1.03, 8.7, 45.26], [0.37, 0.61, 45.08], [1.48, 5.51, 44.53], [-2.71, 2.85, 43.81], [-1.01, 4.33, 43.8], [-0.76, 1.0, 43.25], [0.32, 6.95, 43.26], [-4.13, 4.28, 42.77], [0.41, 2.88, 42.68], [-3.79, 11.45, 42.03], [1.47, 6.6, 41.37], [-2.02, 2.79, 41.27], [-0.98, 7.89, 40.76], [-6.24, 4.92, 40.75], [3.25, 5.77, 40.25], [-3.81, 3.63, 40.16], [-0.64, 2.52, 39.49], [-6.97, 5.86, 38.84], [1.14, 7.26, 38.74], [-4.93, 3.98, 38.24], [-1.78, 3.99, 38.22], [0.08, 1.31, 37.72], [2.51, 5.85, 37.63], [0.42, 8.48, 36.97], [-0.64, 3.63, 36.31], [0.08, 5.77, 36.21], [-3.09, 4.92, 35.71], [-2.03, 1.94, 35.69], [-0.96, 8.75, 35.19], [0.4, 0.65, 35.1], [1.47, 5.5, 34.44], [-2.76, 2.88, 33.78], [-0.97, 4.28, 33.68], [-0.72, 1.01, 33.18], [0.33, 6.96, 33.17], [-4.13, 4.28, 32.66], [0.41, 2.88, 32.57], [-3.79, 11.45, 31.91], [1.47, 6.6, 31.25], [-2.03, 2.79, 31.15], [-0.95, 7.9, 30.67], [-6.24, 4.88, 30.65], [3.25, 5.78, 30.13], [-3.79, 3.64, 30.0], [-0.64, 2.5, 29.45], [-7.03, 5.84, 28.81], [1.09, 7.26, 28.58], [-4.94, 4.11, 28.04], [-1.8, 3.96, 28.13], [0.09, 1.34, 27.67], [2.47, 5.97, 27.44], [0.42, 8.61, 26.8], [-0.63, 3.26, 26.4], [-2.1, 1.74, 25.72], [-0.96, 8.8, 25.09], [-4.58, 7.67, 48.43], [1.04, 3.78, 48.04], [-4.45, 5.77, 47.65], [-5.89, 8.49, 46.98], [-2.71, 9.66, 46.47], [-6.26, 5.92, 46.28], [3.25, 4.96, 46.07], [-4.05, 7.95, 45.7], [1.08, 2.75, 45.26], [-1.73, 6.57, 45.08], [-4.83, 5.51, 44.53], [-4.81, 8.81, 43.81], [-3.11, 10.29, 43.8], [-2.87, 6.95, 43.25], [-6.0, 6.95, 43.26], [2.18, 4.28, 42.77], [-1.7, 8.83, 42.68], [-1.69, 5.5, 42.03], [-4.85, 6.6, 41.37], [-4.13, 8.75, 41.27], [1.12, 1.94, 40.76], [0.07, 4.92, 40.75], [-3.07, 5.77, 40.25], [2.51, 3.63, 40.16], [-2.74, 8.47, 39.49], [-0.65, 5.86, 38.84], [-5.18, 7.26, 38.74], [1.38, 3.98, 38.24], [-3.88, 9.94, 38.22], [-2.03, 7.26, 37.72], [-3.8, 5.85, 37.63], [-5.9, 8.48, 36.97], [-2.74, 9.58, 36.31], [-6.23, 5.77, 36.21], [3.23, 4.92, 35.71], [-4.14, 7.89, 35.69], [1.14, 2.79, 35.19], [-1.7, 6.61, 35.1], [-4.85, 5.5, 34.44], [-4.86, 8.84, 33.78], [-3.07, 10.24, 33.68], [-2.83, 6.96, 33.18], [-5.99, 6.96, 33.17], [2.18, 4.28, 32.66], [-1.7, 8.83, 32.57], [-1.69, 5.5, 31.91], [-4.85, 6.6, 31.25], [-4.14, 8.74, 31.15], [1.13, 1.93, 30.66], [0.08, 4.9, 30.64], [-3.07, 5.78, 30.13], [2.53, 3.62, 29.98], [-2.7, 8.56, 29.47], [-0.64, 5.84, 28.77], [-5.28, 7.22, 28.59], [1.38, 4.06, 28.07], [-3.86, 9.91, 28.11], [-1.98, 7.35, 27.75], [-3.74, 6.01, 27.55], [-5.97, 8.51, 26.74], [-2.66, 9.13, 26.32], [-4.2, 7.61, 25.83], [0.99, 2.88, 25.12]], "relaxed_positions_A": [[-2.1, 7.28, 7.68], [-6.31, 4.63, 7.67], [-4.21, 5.95, 7.57], [-4.21, 10.44, 9.66], [-4.21, 7.42, 9.65], [-2.1, 8.93, 9.62], [-2.1, 7.44, 11.75], [-6.31, 4.47, 11.75], [-4.21, 5.95, 11.77], [-4.21, 10.42, 13.85], [-4.21, 7.44, 13.85], [-2.1, 8.93, 13.85], [-2.1, 7.44, 15.95], [-2.1, 10.42, 15.95], [-4.21, 5.95, 15.95], [-4.21, 10.42, 18.06], [-4.21, 7.44, 18.06], [-2.1, 8.93, 18.06], [-2.13, 7.42, 20.17], [-2.13, 10.37, 20.2], [-4.22, 5.95, 20.14], [-3.85, 10.46, 22.64], [-4.19, 7.32, 22.4], [-2.08, 8.8, 22.28], [-1.73, 4.45, 24.33], [3.2, 4.68, 25.92], [-4.4, 5.47, 24.22], [-6.31, 7.28, 7.68], [2.11, 4.63, 7.67], [-8.42, 5.95, 7.57], [0.0, 4.49, 9.66], [-0.0, 1.46, 9.65], [-6.31, 8.93, 9.62], [-6.31, 7.44, 11.75], [2.11, 4.47, 11.75], [-8.42, 5.95, 11.77], [0.0, 4.47, 13.85], [0.0, 1.49, 13.85], [2.1, 2.98, 13.85], [-6.32, 7.44, 15.95], [2.1, 4.47, 15.95], [0.0, 0.0, 15.95], [0.0, 4.47, 18.06], [0.0, 1.49, 18.06], [2.1, 2.98, 18.06], [-6.26, 7.47, 20.19], [2.18, 4.47, 20.19], [-8.38, 5.98, 20.24], [-0.04, 4.54, 22.16], [0.17, 1.67, 22.21], [2.19, 3.22, 22.48], [-6.6, 5.33, 25.87], [2.24, 5.94, 22.96], [0.02, 0.42, 24.38], [2.11, 7.28, 7.68], [-2.1, 4.63, 7.67], [0.0, 5.95, 7.57], [-4.21, 4.49, 9.66], [-0.0, 7.42, 9.65], [-2.1, 2.98, 9.62], [2.11, 7.44, 11.75], [-2.1, 4.47, 11.75], [0.0, 5.95, 11.77], [-4.21, 4.47, 13.85], [0.0, 7.44, 13.85], [-2.1, 2.98, 13.85], [-2.1, 1.49, 15.95], [-2.1, 4.47, 15.95], [0.0, 5.95, 15.95], [-4.21, 4.47, 18.06], [0.0, 7.44, 18.06], [-2.1, 2.98, 18.06], [-2.04, 1.52, 20.12], [-2.09, 4.48, 20.14], [0.06, 5.96, 20.11], [-4.22, 4.34, 22.1], [-0.0, 7.53, 22.1], [-2.03, 2.97, 22.21], [-3.3, 4.66, 26.17], [-0.13, 5.55, 26.51], [0.09, 6.21, 24.16], [1.67, 7.67, 48.5], [-5.34, 3.78, 48.12], [1.79, 5.76, 47.72], [0.36, 8.49, 47.06], [-0.68, 3.7, 46.54], [-0.02, 5.92, 46.36], [-3.13, 4.96, 46.15], [-2.02, 2.0, 45.78], [-1.1, 8.7, 45.34], [0.3, 0.61, 45.16], [1.41, 5.51, 44.61], [-2.78, 2.85, 43.89], [-1.08, 4.33, 43.88], [-0.83, 0.99, 43.33], [0.25, 6.95, 43.34], [-4.2, 4.28, 42.85], [0.34, 2.88, 42.76], [-3.86, 11.45, 42.1], [1.4, 6.6, 41.44], [-2.09, 2.79, 41.34], [-1.05, 7.89, 40.84], [-6.31, 4.92, 40.83], [3.18, 5.77, 40.33], [-3.88, 3.63, 40.23], [-0.71, 2.52, 39.57], [-7.04, 5.86, 38.91], [1.07, 7.26, 38.82], [-5.0, 3.98, 38.31], [-1.85, 3.98, 38.3], [0.01, 1.31, 37.79], [2.44, 5.85, 37.7], [0.35, 8.48, 37.05], [-0.71, 3.62, 36.39], [0.01, 5.77, 36.29], [-3.16, 4.92, 35.78], [-2.1, 1.94, 35.77], [-1.03, 8.75, 35.27], [0.33, 0.65, 35.18], [1.4, 5.49, 34.51], [-2.83, 2.88, 33.85], [-1.04, 4.28, 33.76], [-0.79, 1.01, 33.26], [0.26, 6.96, 33.24], [-4.2, 4.28, 32.74], [0.34, 2.88, 32.65], [-3.86, 11.45, 31.99], [1.4, 6.6, 31.33], [-2.09, 2.79, 31.23], [-1.03, 7.91, 30.76], [-6.32, 4.89, 30.73], [3.19, 5.77, 30.21], [-3.86, 3.62, 30.07], [-0.71, 2.51, 29.48], [-7.1, 5.84, 28.87], [1.02, 7.27, 28.69], [-5.04, 4.09, 28.15], [-1.85, 3.97, 28.19], [0.04, 1.33, 27.74], [2.41, 5.98, 27.5], [0.32, 8.58, 26.88], [-0.75, 3.34, 26.32], [-2.19, 1.66, 25.84], [-1.05, 8.77, 25.14], [-4.65, 7.67, 48.5], [0.97, 3.78, 48.12], [-4.52, 5.76, 47.72], [-5.96, 8.49, 47.06], [-2.78, 9.66, 46.54], [-6.33, 5.92, 46.36], [3.18, 4.96, 46.15], [-4.12, 7.95, 45.78], [1.01, 2.75, 45.34], [-1.8, 6.56, 45.16], [-4.9, 5.51, 44.61], [-4.88, 8.8, 43.89], [-3.18, 10.29, 43.88], [-2.94, 6.95, 43.33], [-6.07, 6.95, 43.34], [2.11, 4.28, 42.85], [-1.77, 8.83, 42.76], [-1.76, 5.5, 42.1], [-4.92, 6.6, 41.44], [-4.2, 8.75, 41.34], [1.05, 1.94, 40.84], [0.0, 4.92, 40.83], [-3.14, 5.77, 40.33], [2.44, 3.63, 40.23], [-2.81, 8.47, 39.57], [-0.72, 5.86, 38.91], [-5.25, 7.26, 38.82], [1.31, 3.98, 38.31], [-3.95, 9.94, 38.3], [-2.1, 7.26, 37.79], [-3.87, 5.85, 37.7], [-5.97, 8.48, 37.05], [-2.81, 9.58, 36.39], [-6.3, 5.77, 36.29], [3.16, 4.92, 35.78], [-4.21, 7.89, 35.77], [1.07, 2.79, 35.27], [-1.77, 6.6, 35.18], [-4.92, 5.49, 34.51], [-4.93, 8.83, 33.85], [-3.14, 10.23, 33.76], [-2.9, 6.96, 33.26], [-6.06, 6.96, 33.24], [2.11, 4.28, 32.74], [-1.77, 8.83, 32.65], [-1.76, 5.5, 31.99], [-4.92, 6.6, 31.33], [-4.2, 8.74, 31.23], [1.05, 1.95, 30.73], [0.0, 4.91, 30.72], [-3.14, 5.75, 30.21], [2.47, 3.61, 30.03], [-2.76, 8.57, 29.54], [-0.71, 5.83, 28.83], [-5.35, 7.24, 28.72], [1.32, 4.08, 28.13], [-3.93, 9.91, 28.18], [-2.05, 7.35, 27.85], [-3.84, 6.0, 27.67], [-6.08, 8.49, 26.8], [-2.74, 9.1, 26.39], [-4.29, 7.56, 25.95], [0.95, 2.86, 25.15]], "largest_force_eV_per_A": 0.074}, "notes_on_the_results": {"warnings": ["Alone, the slab of Sc₄C₃ has states deep in its gap, as a face that isn't fully reconstructed does. Its bare levels, the dipole and the work may therefore be far from a real surface's, and so may the line-up where the crystals hardly bond.", "The joined cell has next to no gap in r²SCAN, so the offsets depend on how the states there are filled.", "The joined cell has rearranged, moving an atom of Li in Li₂Se by 3.8 Å, and another search could end elsewhere.", "The crystals have begun to react or mix, and the values include that. These atoms have lost at least half of their shortest bonds to their own crystal, and are bonded to the other: 3 Li of Li₂Se (from Se to C).", "Alone, the slab of Sc₄C₃ has rearranged, moving an atom of C by 3.4 Å. Its bare levels are that slab's, and the work is measured against it.", "The joined cell is the search's own, and wasn't started again from the lower bare film, so it may not be the lowest. A lower one would have a higher work, and could have another line-up and dipole.", "The comparison with measurements had each search's own bare slabs and joined cell, so it doesn't test a work that is found this way."], "why_null": "Values of bare_ionisation_energy_eV, bare_electron_affinity_eV and interface_dipole_eV that aren't known to be sound are left out."}, "run_times": ["structure search with the learned potential PET-MAD and D3 (207 atoms): 575 s on 16 vCPUs (AMD EPYC).", "r²SCAN+rVV10 potentials and edges of a bulk crystal in our DFT code, 2 runs (3 to 14 atoms): 9 to 11 s each on 16 vCPUs (AMD EPYC, Intel Xeon).", "HSE06 band edges of a bulk crystal in our DFT code, 2 runs (3 to 14 atoms): 5 to 14 s each on 16 vCPUs (AMD EPYC).", "r²SCAN+rVV10 relaxation of a slab in our DFT code, 4 runs (81 to 207 atoms): 33 to 1,669 s each on 16 vCPUs (Intel Xeon).", "r²SCAN+rVV10 single point of a slab in our DFT code, 4 runs (81 to 207 atoms): 46 to 344 s each on 16 vCPUs (Intel Xeon).", "r²SCAN+rVV10 relaxation of a slab in our DFT code (126 atoms): 763 s on 16 vCPUs (Intel Xeon).", "r²SCAN+rVV10 single point of a slab in our DFT code (126 atoms): 765 s on 16 vCPUs (Intel Xeon).", "r²SCAN+rVV10 relaxation of the film that starts from the table's slab in our DFT code (126 atoms): 225 s on 16 vCPUs (Intel Xeon).", "r²SCAN+rVV10 single point of the film that starts from the table's slab in our DFT code (126 atoms): 156 s on 16 vCPUs (Intel Xeon).", "HSE06 band edges of Li₂Se, at listed points and over the zone, in our DFT code (3 atoms): 9 s on 16 vCPUs (AMD EPYC).", "HSE06 band edges of Sc₄C₃, at listed points and over the zone, in our DFT code (14 atoms): 19 s on 16 vCPUs (Intel Xeon)."]}